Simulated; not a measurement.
{"formula": "SrLuSi4N7", "space_group": "P6_3mc", "property": "Bader charges", "method": {"name": "r²SCAN, with Bader's analysis of the density", "program": "our DFT code", "known_error": "In our tests on over 100 crystals, our DFT code's and VASP's mean charges of an element differed by 0.01 e in the median, and by about 0.3 e at most, in perchlorates, where our DFT code's match a calculation with all the electrons."}, "notes": ["Sites are numbered by element in the order of the structure's list, and are given only where an element's atoms differ by 0.05 e or more.", "A Bader charge is not an oxidation state: in a salt it's usually smaller, and in an alloy it also counts how the atoms share the space.", "Our own script averages the atoms' charges, and gives any maximum of the density on a bond between two like atoms of a non-metal or metalloid to those atoms.", "The remaining notes are on the crystal's structure and ground state.", "The gap in r²SCAN is typically 20 to 30% too narrow, by our tests."], "values": {"mean_charges_e": {"Sr": 1.57, "Lu": 2.13, "Si": 3.15, "N": -2.33}, "charges_of_unlike_sites_e": {"N1": -2.39, "N2": -2.32, "N3": -2.31}, "mean_basin_volumes_Å3": {"Sr": 17.0, "Lu": 11.5, "Si": 3.3, "N": 15.5}}, "structure": {"cell": {"a": 5.975, "c": 9.732}, "sites": [["Sr", "2b", "1/3", "2/3", 0], ["Lu", "2b", "1/3", "2/3", 0.3711], ["Si", "2a", 0, 0, 0.4468], ["Si", "6c", 0.1737, 0.8263, 0.6808], ["N", "2a", 0, 0, 0.2556], ["N", "6c", 0.1544, 0.8456, 0.5064], ["N", "6c", 0.4896, 0.5104, 0.7346]], "relaxed_in": "r²SCAN", "starting_structure": "a guess, made by putting other elements into another crystal's structure, and relaxing or resizing it with learned potentials"}, "ground_state": {"method": "r²SCAN", "program": "our DFT code", "energy_above_hull_meV_per_atom": 0, "magnetic_order": "none"}, "run_times": {"this_property": ["Our DFT code, r²SCAN single point with Bader charges (26 atoms, 196 k-points): 87 s on 4 vCPUs (Intel Xeon)."]}}